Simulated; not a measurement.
{"series": "The size of Os on a site of Ga in crystals with a gap, at the charge 0", "what_changes": "the host", "about": "These values are gathered from the members' own records, and the series may have further members that aren't given here. A pair of members is compared in the methods that have both. The methods disagree on it if two put it in opposite orders, each by more than any stated margin, and it's otherwise too close to tell if one is within that margin. Signs are counted likewise. A percentage is null where the mean size is within the margin. Agreement between methods doesn't show that they're right.", "quantities": [{"quantity": "the relaxation volume, in Å³", "methods_and_checks": ["Plane-wave PAW DFT, from supercells' stresses, with each method on its own lattice. Against measurements, and as a share of their mean size, HSE06 missed the volumes of 12 dopants in Si, Ge, GaAs and diamond by 20% on average, the pressure shifts of 16 levels in Si, Ge, GaAs and InP by 19%, and the traceless dipoles of 6 defects in Si and diamond by 26%, with every clear sign right. Most of those levels' shifts are largely the band's own. No other host was checked, and so no oxide or nitride."], "members": [{"member": "wurtzite GaN", "HSE06": 3.8, "DD-r²SCAN": 4.1, "HSEsol": 3.6}, {"member": "zinc-blende GaAs", "HSE06": -2.8, "DD-r²SCAN": -2.1, "r²SCAN": -2.0}, {"member": "zinc-blende GaP", "HSE06": -3.8, "DD-r²SCAN": -3.4, "r²SCAN": -3.4}, {"member": "β-Ga2O3", "HSE06": 4.4, "DD-r²SCAN": 4.7, "r²SCAN": 4.7}], "agreement": {"margin": 0.7, "all methods": {"on_each_member's_sign": {"agree": 4, "disagree": 0}, "on_each_pair's_order": {"agree": 5, "disagree": 0, "too_close_to_tell": 1}}, "DD-r²SCAN against HSE06": {"on_each_member's_sign": {"agree": 4, "disagree": 0}, "on_each_pair's_order": {"agree": 5, "disagree": 0, "too_close_to_tell": 1}, "mean_difference": 0.425, "mean_absolute_difference_as_percent_of_the_mean_size": 11.5, "mean_absolute_difference_in_changes_between_members_as_percent_of_their_mean_size": 4.2}, "r²SCAN against HSE06": {"on_each_member's_sign": {"agree": 3, "disagree": 0}, "on_each_pair's_order": {"agree": 3, "disagree": 0}, "mean_difference": 0.5, "mean_absolute_difference_as_percent_of_the_mean_size": 13.6, "mean_absolute_difference_in_changes_between_members_as_percent_of_their_mean_size": 6.1}}}]}